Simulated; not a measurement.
{"formula": "La2Ni4Al3", "space_group": "Cmce", "property": "plasma frequency and Fermi velocity", "method": {"name": "r²SCAN", "program": "The DFT code and BoltzTraP2 26.3.1", "known_error": "In our tests on 28 metals, its plasma frequencies missed the measured ones by 13% in the median and were mostly too high, most of all in the magnets Fe and FeSn, at 1.7 and 2.6 times the measured."}, "notes": ["BoltzTraP2 interpolated the bands from 5608 irreducible k-points. The sums over the Fermi surface are at 300 K, without spin–orbit coupling. The plasma frequency is Drude's, unscreened. All electrons are taken to have one mean free path λ, which isn't calculated. Correlations that make electrons heavier are left out."], "values": {"plasma_frequency_eV": 2.52, "rms_fermi_velocity_1e5_m_per_s": 2.38, "resistivity_times_mean_free_path_1e-16_ohm_m2": 20.3, "lowest_plasma_frequency_eV": 2.05, "highest_plasma_frequency_eV": 2.77, "resistivity_times_mean_free_path_along_best_axis_1e-16_ohm_m2": 16.8, "resistivity_times_mean_free_path_along_worst_axis_1e-16_ohm_m2": 29.0}, "structure": {"cell": {"a": 5.685, "b": 15.791, "c": 6.774}, "sites": [["La", "8f", 0, 0.1044, 0.424], ["Ni", "8e", 0.25, 0.4235, 0.25], ["Ni", "8f", 0, 0.1707, 0.0054], ["Al", "4a", 0, 0, 0], ["Al", "8e", 0.25, 0.2647, 0.25]], "relaxed_in": "r²SCAN", "starting_structure": "a guess, made by putting other elements into a known structure and scaling its cell"}, "ground_state": {"method": "r²SCAN", "program": "dft", "energy_above_hull_meV_per_atom": 92, "magnetic_order": "none"}, "notes_on_the_results": {"notes": ["The plasma frequency is 2.77 eV along a, 2.67 along c and 2.05 along b, with a root mean square of 2.52. On their own k-mesh, these sums have 0.72 states per eV and atom at the Fermi level.", "The resistivity times λ is 16.8 × 10⁻¹⁶ Ω m² along a, 18.6 along c and 29.0 along b, with a harmonic mean of 20.3."]}, "run_times": {"this_property": ["r²SCAN single point with band energies, 21 runs (18 atoms, 160 k-points): from 18 s (bands at 136 k-points) to 84 s (bands at 320 k-points) on 16 vCPUs, summing to 14 min.", "BoltzTraP2, band interpolation and Boltzmann transport, 5 runs (18 atoms, 9 bands): from 3 s (136 irreducible k-points) to 38 s (2,090 irreducible k-points) on 4 vCPUs (AMD EPYC), summing to 59 s.", "BoltzTraP2, band interpolation and Boltzmann transport (18 atoms, 9 bands, 5,608 irreducible k-points): 2.0 min on 32 vCPUs (AMD EPYC).", "Together these used 4.9 vCPU-hours."]}}